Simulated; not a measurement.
{"material": "Pmmn Ag₃Sn(100) on I-42d MgGeP₂(110)", "family": "metals on semiconductors and insulators", "design": {"substrate": "MgGeP2", "film": "Ag3Sn", "fit": 1}, "method": "One abrupt interface between two stoichiometric slabs in vacuum, at 0 K, with the film strained to the substrate. Indices are on the axes of each space group's standard setting. Each crystal was relaxed beforehand in r²SCAN+rVV10 in VASP. The learned potential PET-MAD ranked its faces and endings, and with D3 chose the arrangement, and but for magnetic metals and some other magnets set the film's thinning and inner displacements and each slab's far face, which DFT holds as they are. r²SCAN+rVV10 in our DFT code (PAW, 480 eV, dipole correction) relaxed up to 6 Å on each side of the interface, and the same atoms of each slab alone, for up to three pairs of endings. The values are those of the pair with the highest work of separation less the cost of its two cuts, which is the potential's less what the bare slabs gain in DFT. Band edges are those of the unstrained bulk crystals in HSE06, plus any spin–orbit shift from r²SCAN in VASP, lined up by the atoms' potentials in each slab's middle, and followed to the interface along any field there.", "check_against_measurements": {"summary": "The barriers were compared with published measurements on 249 pairs, whatever face was measured and with a pair's two barriers related by its measured gap, and were 0.45 eV off for electrons and 0.53 for holes (root mean square), with the largest misses on wide gaps. Their differences between two substrates under one metal beat predicting none, though for electrons only narrowly without the gaps of over 5 eV, but those between two metals on one substrate didn't: they were 0.44 eV off against 0.38, though 70% of those measured at 0.2 eV or more had the right sign. The works were compared with those of 62 pairs, mostly from liquid drops on ceramics or glass and then raised by 28% (the median by which the solid metals' calculated surface energies exceed their liquids' measured surface tensions), and were 0.76 J/m² too high on average, most of all on nitrides, SiC and diamond, and their differences were worse than predicting none (1.04 against 0.54 J/m²). The dipole is unchecked. Where two metals' barriers were calculated to differ by 0.65 eV or more, the measured difference was typically a third of that, so a ranking of metals is the calculation's, and may not hold in real contacts. The 25 electron barriers that were calculated at 0.6 eV or less, with 1.5 eV or more for holes, were 0.5 eV too low on average. About a fifth of the library was added after this comparison: most of its magnets, ordered alloys and semimetals, every crystal of over 24 atoms, and those with Pr, Nd or a noble gas. Eleven electron barriers with those metals, seven of them Cr's, were then 0.77 eV off, or 0.43 without Cr on BN, which was 2.2 eV too low. Three more were stopped unfinished.", "properties": {"electron barrier": {"bar": "missed, with an error in a change of substrate of 0.63 eV, against a bar of 0.40 and 1.31 for predicting no change", "least_change_taken_as_resolved": "0.65 eV"}, "hole barrier": {"bar": "missed, with an error in a change of substrate of 0.80 eV, against a bar of 0.40 and 1.71 for predicting no change", "least_change_taken_as_resolved": "0.8 eV"}}, "failed": {"a barrier's change between two metals on one substrate": "an error of 0.44 eV, against a bar of 0.40 and 0.38 for predicting no change", "work of separation": "an error in a change of 1.04 J/m², against a bar of 0.45 and 0.54 for predicting no change"}}, "warnings": ["Nothing tests how far the two crystals would react in time, or whether this interface could be grown. Other faces, endings or oxygen contents can give very different values."], "caution": "Some of these results are doubtful; see the notes after them.", "substrate": {"formula": "MgGeP2", "space_group": "I-42d", "lattice_lengths_A": [5.746, 5.746, 10.588], "face": "(110)", "cells_in_the_ending": 1, "outer_planes_before_relaxing": "MgGeP₂, MgGeP₂ at 2.2 Å", "on_the_relaxed_bare_face": "each element's outermost atom lies at a depth of 0.0 Å for P, 0.7 Å for Mg and 0.8 Å for Ge", "hse06_gap_eV": 2.09, "r2scan_rvv10_gap_without_spin_orbit_coupling_eV": 1.67, "spin_orbit_coupling_included": true, "bare_ionisation_energy_eV": 5.79, "bare_electron_affinity_eV": 3.7}, "film": {"formula": "Ag3Sn", "space_group": "Pmmn", "lattice_lengths_A": [4.764, 6.022, 5.165], "face": "(100)", "cells_in_the_ending": 1, "outer_planes_before_relaxing": "Ag₃Sn, Ag₃Sn at 2.4 Å", "on_the_relaxed_bare_face": "each element's outermost atom lies at a depth of 0.0 Å for Sn and 0.2 Å for Ag", "note": "The lattice lengths are the unstrained crystal's, and the bare levels the strained film's.", "bare_work_function_eV": 4.5}, "fit": "4 cells of Ag₃Sn(100) on 3 of MgGeP₂(110), with [001] along [001], in 129.1 Å² and 188 atoms; the film is strained by +2.5% and +1.2% in the plane and −1.7% along its normal", "values": {"electron_barrier_eV": 0.94, "hole_barrier_eV": 1.14, "work_of_separation_J_per_m2": 1.11, "shortest_distance_across_A": 2.51, "interface_dipole_eV": -0.15}, "standard_errors": {}, "definitions": {"electron_barrier_eV": "The substrate's conduction edge less the Fermi level.", "hole_barrier_eV": "The Fermi level less the substrate's valence edge.", "work_of_separation_J_per_m2": "The energy to part the interface into two relaxed slabs, with the film still strained.", "shortest_distance_across_A": "The shortest distance between an atom of the substrate and one of the film.", "interface_dipole_eV": "How far joining raises the film's levels against the substrate's, from where a common vacuum level puts them."}, "search": ["the learned potential PET-MAD, with D3's dispersion, relaxed 32 placings, and has a work of separation of 1.22 J/m² for this one", "MgGeP₂ ends, before relaxing and in one cell of its face, in MgGeP₂, MgGeP₂ at 2.2 Å", "Ag₃Sn ends, before relaxing and in one cell of its face, in Ag₃Sn, Ag₃Sn at 2.4 Å"], "other_endings": [], "bonding": "shortest distance across 2.51 Å (Ag–P, the film's atom first); contacts within 1.17 times their covalent radii and 0.7 Å of both atoms' shortest: Ag–P 5.4 per nm² at 2.51–2.85 Å, Ag–Ge 3.1 per nm² at 2.54–2.91 Å, Sn–P 2.3 per nm² at 2.57–2.79 Å, Ag–Mg 3.9 per nm² at 2.72–3.20 Å", "structure": {"cell_A": [[-8.399, 6.446, 0.0], [-3.221, -12.892, 0.0], [0.0, 0.0, 43.2]], "symbols": "P Mg Ge P P Mg Ge P P Mg Ge P P Mg Ge P P Mg Ge P P Mg Ge P P Mg Ge P P Mg Ge P P Mg Ge P P Mg Ge P P Mg Ge P P Mg Ge P P Mg Ge P P Mg Ge P P Mg Ge P P Mg Ge P P Mg Ge P P Mg Ge P P Mg Ge P P Mg Ge P P Mg Ge P P Mg Ge P P Mg Ge P P Mg Ge P P Mg Ge P P Mg Ge P P Mg Ge P Ag Ag Ag Sn Ag Ag Ag Sn Ag Ag Ag Sn Ag Ag Ag Sn Ag Ag Ag Sn Ag Ag Ag Sn Ag Ag Ag Sn Ag Ag Ag Sn Ag Ag Ag Sn Ag Ag Ag Sn Ag Ag Ag Sn Ag Ag Ag Sn Ag Ag Ag Sn Ag Ag Ag Sn Ag Ag Ag Sn Ag Ag Ag Sn Ag Ag Ag Sn Ag Ag Ag Sn Ag Ag Ag Sn Ag Ag Ag Sn", "substrate_atoms": 108, "positions_from_the_learned_potential_A": [[-8.51, 3.84, 7.32], [-6.43, -0.22, 7.99], [-2.0, -3.36, 8.12], [-2.38, -5.6, 7.69], [-3.46, -2.34, 9.57], [-5.82, -3.22, 9.63], [-3.31, -0.02, 9.71], [-7.78, 0.72, 9.89], [-2.71, -5.75, 11.63], [-2.48, -3.23, 11.78], [-6.65, -0.0, 11.79], [-8.49, 4.12, 11.86], [-7.65, 0.9, 13.68], [-3.34, -0.0, 13.8], [-5.81, -3.22, 13.8], [-3.6, -2.51, 13.92], [-8.66, 3.93, 15.71], [-6.67, -0.0, 15.83], [-2.47, -3.22, 15.83], [-2.59, -5.54, 15.96], [-3.45, -2.32, 17.74], [-5.81, -3.22, 17.86], [-3.34, -0.0, 17.86], [-7.8, 0.71, 17.99], [-2.74, -5.71, 19.78], [-2.5, -3.19, 19.93], [-6.67, -0.02, 19.88], [-8.52, 4.1, 20.04], [-7.58, 0.87, 21.83], [-3.44, 0.03, 21.95], [-5.77, -3.23, 22.0], [-3.57, -2.49, 22.15], [-8.51, 3.88, 23.89], [-4.72, -6.35, 23.9], [-2.4, -3.22, 24.05], [-2.26, -5.58, 24.19], [-5.06, -9.05, 7.32], [-8.16, 6.23, 7.99], [-6.95, -9.81, 8.12], [-4.1, 0.84, 7.69], [-8.4, -8.79, 9.57], [-7.55, 3.23, 9.63], [-8.26, -6.46, 9.71], [-1.1, 0.72, 9.89], [-4.43, 0.7, 11.63], [-4.21, 3.22, 11.78], [-11.6, -6.45, 11.79], [-5.04, -8.78, 11.86], [-4.2, -11.99, 13.68], [-8.28, -6.45, 13.8], [-7.54, 3.22, 13.8], [-5.32, 3.93, 13.92], [-5.21, -8.96, 15.71], [-8.4, 6.45, 15.83], [-4.2, 3.22, 15.83], [-4.31, 0.9, 15.96], [-8.4, -8.77, 17.74], [-7.54, 3.22, 17.86], [-8.28, -6.45, 17.86], [-1.12, 0.71, 17.99], [-4.48, 0.7, 19.76], [-7.41, -9.68, 19.88], [-8.4, 6.43, 19.88], [-5.07, -8.74, 20.0], [-4.3, -11.95, 21.71], [-8.33, -6.43, 21.99], [-7.45, 3.21, 21.92], [-5.27, 3.96, 22.03], [-5.19, -8.89, 23.75], [-6.49, -0.16, 23.86], [-7.43, -9.66, 23.97], [-4.16, 0.91, 24.22], [-6.78, -2.61, 7.32], [-4.71, -6.67, 7.99], [-8.68, -3.36, 8.12], [-9.05, -5.6, 7.69], [-10.13, -2.34, 9.57], [-4.1, -9.66, 9.63], [-9.98, -0.02, 9.71], [-6.05, -5.73, 9.89], [-9.38, -5.75, 11.63], [-9.15, -3.23, 11.78], [-4.92, -6.45, 11.79], [-6.77, -2.33, 11.86], [-5.92, -5.54, 13.68], [-10.01, -0.0, 13.8], [-4.08, -9.67, 13.8], [-10.27, -2.51, 13.92], [-6.93, -2.51, 15.71], [-4.95, -6.45, 15.83], [-9.15, -3.22, 15.83], [-9.26, -5.54, 15.96], [-10.12, -2.32, 17.74], [-4.08, -9.67, 17.86], [-10.01, -0.0, 17.86], [-6.07, -5.74, 17.99], [-9.41, -5.75, 19.79], [-9.12, -3.24, 19.88], [-4.95, -6.43, 19.9], [-6.75, -2.34, 20.07], [-5.92, -5.54, 21.84], [-9.96, 0.02, 21.89], [-4.04, -9.65, 21.87], [-10.25, -2.48, 22.01], [-6.98, -2.73, 23.97], [-0.34, -0.06, 23.83], [-9.28, -3.27, 23.95], [-9.57, -5.61, 24.07], [-7.02, 4.06, 35.62], [-11.34, -6.03, 35.62], [-1.61, -2.05, 35.62], [-8.85, 1.63, 35.88], [-3.24, -2.68, 33.32], [-9.92, -7.08, 33.33], [-8.62, 3.31, 33.33], [-1.35, -0.29, 33.33], [-7.0, 4.05, 30.98], [-11.35, -6.07, 30.98], [-1.58, -2.03, 30.98], [-8.83, 1.61, 30.98], [-3.18, -2.75, 28.67], [-9.94, -7.14, 28.52], [-8.61, 3.34, 28.59], [-1.35, -0.27, 28.6], [-7.14, 4.08, 26.09], [-11.28, -5.83, 26.37], [-1.63, -2.03, 26.35], [-8.72, 1.4, 26.14], [-6.53, -4.0, 35.62], [-7.63, -1.19, 35.62], [-9.52, -3.67, 35.62], [-8.36, -6.43, 35.88], [-2.75, -10.74, 33.32], [-6.21, -2.25, 33.33], [-8.13, -4.75, 33.33], [-9.26, -1.9, 33.33], [-6.51, -4.01, 30.98], [-7.64, -1.23, 30.98], [-9.49, -3.65, 30.98], [-8.34, -6.45, 30.98], [-2.7, -10.76, 28.75], [-6.24, -2.31, 28.63], [-8.17, -4.62, 28.51], [-9.28, -1.77, 28.69], [-6.4, -4.1, 26.07], [-7.63, -1.31, 26.32], [-9.76, -3.33, 26.44], [-8.28, -6.32, 26.17], [-2.82, 0.84, 35.62], [-7.14, -9.25, 35.62], [-5.81, 1.17, 35.62], [-4.65, -1.6, 35.88], [-7.44, 0.54, 33.32], [-5.72, -10.31, 33.33], [-4.42, 0.08, 33.33], [-5.55, 2.94, 33.33], [-2.8, 0.83, 30.98], [-7.15, -9.29, 30.98], [-5.78, 1.19, 30.98], [-4.63, -1.62, 30.98], [-7.3, 0.44, 28.66], [-5.86, -10.31, 28.52], [-4.34, 0.09, 28.62], [-5.68, 2.87, 28.64], [-2.58, 0.72, 26.16], [-7.49, -9.06, 26.43], [-5.74, 1.15, 26.29], [-4.53, -1.72, 26.23], [-2.33, -7.22, 35.62], [-3.43, -4.42, 35.62], [-5.32, -6.89, 35.62], [-4.16, -9.65, 35.88], [-6.95, -7.52, 33.32], [-2.01, -5.47, 33.33], [-3.93, -7.98, 33.33], [-5.06, -5.12, 33.33], [-2.31, -7.23, 30.98], [-3.44, -4.46, 30.98], [-5.29, -6.87, 30.98], [-4.14, -9.68, 30.98], [-6.96, -7.56, 28.79], [-2.01, -5.48, 28.59], [-3.95, -7.95, 28.64], [-5.1, -5.04, 28.66], [-2.55, -7.23, 26.25], [-3.55, -4.52, 26.32], [-5.47, -6.87, 26.5], [-4.31, -9.66, 26.1]], "relaxed_positions_A": [[-8.51, 3.84, 7.32], [-6.43, -0.22, 7.99], [-2.0, -3.36, 8.12], [-2.38, -5.6, 7.69], [-3.46, -2.34, 9.57], [-5.82, -3.22, 9.63], [-3.31, -0.02, 9.71], [-7.78, 0.72, 9.89], [-2.71, -5.75, 11.63], [-2.48, -3.23, 11.78], [-6.65, -0.0, 11.79], [-8.49, 4.12, 11.86], [-7.65, 0.9, 13.68], [-3.34, 0.0, 13.8], [-5.81, -3.22, 13.8], [-3.6, -2.51, 13.92], [-8.66, 3.93, 15.71], [-6.67, 0.0, 15.83], [-2.47, -3.22, 15.83], [-2.59, -5.54, 15.96], [-3.45, -2.32, 17.74], [-5.81, -3.22, 17.86], [-3.34, 0.0, 17.86], [-7.8, 0.71, 17.99], [-2.73, -5.71, 19.77], [-2.48, -3.19, 19.92], [-6.67, -0.02, 19.88], [-8.5, 4.12, 20.03], [-7.6, 0.89, 21.82], [-3.45, 0.02, 21.97], [-5.74, -3.21, 22.01], [-3.53, -2.5, 22.13], [-8.49, 3.94, 23.84], [-4.69, -6.34, 23.9], [-2.35, -3.18, 24.05], [-2.23, -5.56, 24.24], [-5.06, -9.05, 7.32], [-8.16, 6.23, 7.99], [-6.95, -9.81, 8.12], [-4.1, 0.84, 7.69], [-8.4, -8.79, 9.57], [-7.55, 3.23, 9.63], [-8.26, -6.46, 9.71], [-1.1, 0.72, 9.89], [-4.43, 0.7, 11.63], [-4.21, 3.22, 11.78], [-11.6, -6.45, 11.79], [-5.04, -8.78, 11.86], [-4.2, -11.99, 13.68], [-8.28, -6.45, 13.8], [-7.54, 3.22, 13.8], [-5.32, 3.93, 13.92], [-5.21, -8.96, 15.71], [-8.4, 6.45, 15.83], [-4.2, 3.22, 15.83], [-4.31, 0.9, 15.96], [-8.4, -8.77, 17.74], [-7.54, 3.22, 17.86], [-8.28, -6.45, 17.86], [-1.12, 0.71, 17.99], [-4.47, 0.7, 19.77], [-7.38, -9.69, 19.86], [-8.4, 6.44, 19.89], [-5.05, -8.73, 19.99], [-4.33, -11.92, 21.69], [-8.3, -6.45, 21.95], [-7.41, 3.23, 21.9], [-5.23, 3.94, 21.99], [-5.2, -8.89, 23.78], [-6.52, -0.13, 23.87], [-7.47, -9.64, 23.98], [-4.19, 0.92, 24.24], [-6.78, -2.61, 7.32], [-4.71, -6.67, 7.99], [-8.68, -3.36, 8.12], [-9.05, -5.6, 7.69], [-10.13, -2.34, 9.57], [-4.1, -9.66, 9.63], [-9.98, -0.02, 9.71], [-6.05, -5.73, 9.89], [-9.38, -5.75, 11.63], [-9.15, -3.23, 11.78], [-4.92, -6.45, 11.79], [-6.77, -2.33, 11.86], [-5.92, -5.54, 13.68], [-10.01, 0.0, 13.8], [-4.08, -9.67, 13.8], [-10.27, -2.51, 13.92], [-6.93, -2.51, 15.71], [-4.95, -6.45, 15.83], [-9.15, -3.22, 15.83], [-9.26, -5.54, 15.96], [-10.12, -2.32, 17.74], [-4.08, -9.67, 17.86], [-10.01, 0.0, 17.86], [-6.07, -5.74, 17.99], [-9.41, -5.73, 19.78], [-9.11, -3.22, 19.89], [-4.94, -6.42, 19.9], [-6.74, -2.34, 20.07], [-5.9, -5.54, 21.85], [-9.98, 0.03, 21.91], [-4.05, -9.62, 21.88], [-10.26, -2.47, 22.0], [-6.99, -2.7, 23.96], [-0.29, -0.01, 23.8], [-9.28, -3.27, 23.95], [-9.53, -5.61, 24.02], [-7.03, 4.04, 35.65], [-11.34, -6.05, 35.65], [-1.62, -2.08, 35.65], [-8.86, 1.6, 35.91], [-3.25, -2.71, 33.35], [-9.93, -7.11, 33.36], [-8.63, 3.28, 33.36], [-1.36, -0.31, 33.36], [-7.01, 4.03, 31.01], [-11.35, -6.09, 31.01], [-1.59, -2.06, 31.01], [-8.84, 1.58, 31.01], [-3.16, -2.79, 28.72], [-9.92, -7.16, 28.53], [-8.62, 3.32, 28.61], [-1.37, -0.29, 28.62], [-7.18, 3.97, 26.07], [-11.3, -5.92, 26.39], [-1.67, -2.0, 26.37], [-8.72, 1.37, 26.21], [-6.54, -4.02, 35.65], [-7.63, -1.22, 35.65], [-9.53, -3.69, 35.65], [-8.37, -6.46, 35.91], [-2.76, -10.77, 33.35], [-6.22, -2.28, 33.36], [-8.14, -4.78, 33.36], [-9.27, -1.93, 33.36], [-6.52, -4.03, 31.01], [-7.64, -1.26, 31.01], [-9.5, -3.67, 31.01], [-8.35, -6.48, 31.01], [-2.7, -10.8, 28.75], [-6.27, -2.35, 28.65], [-8.18, -4.64, 28.56], [-9.31, -1.8, 28.72], [-6.41, -4.07, 26.08], [-7.66, -1.3, 26.35], [-9.76, -3.37, 26.45], [-8.28, -6.25, 26.17], [-2.83, 0.81, 35.65], [-7.14, -9.28, 35.65], [-5.82, 1.14, 35.65], [-4.66, -1.62, 35.91], [-7.45, 0.52, 33.35], [-5.73, -10.33, 33.36], [-4.43, 0.06, 33.36], [-5.56, 2.91, 33.36], [-2.81, 0.8, 31.01], [-7.15, -9.32, 31.01], [-5.79, 1.16, 31.01], [-4.64, -1.64, 31.01], [-7.29, 0.39, 28.69], [-5.88, -10.32, 28.54], [-4.36, 0.07, 28.63], [-5.69, 2.87, 28.66], [-2.63, 0.72, 26.19], [-7.55, -8.98, 26.43], [-5.73, 1.18, 26.32], [-4.56, -1.75, 26.33], [-2.34, -7.24, 35.65], [-3.43, -4.44, 35.65], [-5.33, -6.91, 35.65], [-4.17, -9.68, 35.91], [-6.96, -7.54, 33.35], [-2.02, -5.5, 33.36], [-3.94, -8.0, 33.36], [-5.07, -5.15, 33.36], [-2.32, -7.26, 31.01], [-3.44, -4.48, 31.01], [-5.3, -6.89, 31.01], [-4.15, -9.7, 31.01], [-6.95, -7.58, 28.8], [-2.02, -5.5, 28.63], [-3.99, -8.0, 28.65], [-5.11, -5.06, 28.65], [-2.5, -7.25, 26.3], [-3.57, -4.56, 26.31], [-5.46, -6.89, 26.49], [-4.3, -9.7, 26.13]], "largest_force_eV_per_A": 0.017}, "notes_on_the_results": {"known_limit": "Against measurements of liquid metals on crystals with a gap, this method's works of separation did worse than predicting no change. They are those of ideal, clean faces, and can be many times the measured ones, above all on diamond, SiC and nitrides. Our DFT code often warns that a k-mesh, which is shifted off Γ, lacks the crystal's symmetry. For 107 bulk crystals with that warning, the HSE06 gaps were within 0.1 eV of VASP's. Its effect on the slabs is untested. "}, "run_times": ["structure search with the learned potential PET-MAD and D3 (188 atoms): 323 s on 16 vCPUs (Intel Xeon).", "r²SCAN+rVV10 potentials and edges of a bulk crystal in our DFT code (8 atoms): 5 s on 16 vCPUs (AMD EPYC).", "HSE06 band edges of a bulk crystal in our DFT code (8 atoms): 10 s on 16 vCPUs (AMD EPYC).", "r²SCAN+rVV10 relaxation of a slab in our DFT code, 3 runs (80 to 188 atoms): 81 to 1,765 s each on 16 vCPUs (AMD EPYC).", "r²SCAN+rVV10 single point of a slab in our DFT code (188 atoms): 343 s on 60 vCPUs (Intel Xeon).", "r²SCAN+rVV10 single point of a slab in our DFT code, 2 runs (80 to 108 atoms): 135 to 145 s each on 16 vCPUs (AMD EPYC)."]}